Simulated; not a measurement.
{"material": "P6₃/mmc Hf(0001) on P6₃cm YInO₃(11-20)", "family": "metals on semiconductors and insulators", "design": {"substrate": "YInO3", "film": "Hf", "fit": 1}, "method": "One abrupt interface between two stoichiometric slabs in vacuum, at 0 K, with the film strained to the substrate. Indices are on the axes of each space group's standard setting. Each crystal was relaxed beforehand in r²SCAN+rVV10 in VASP. The learned potential PET-MAD ranked its faces and endings, and with D3 chose the arrangement, and but for magnetic metals and some other magnets set the film's thinning and inner displacements and each slab's far face, which DFT holds as they are. r²SCAN+rVV10 in our DFT code (PAW, 480 eV, dipole correction) relaxed up to 6 Å on each side of the interface, and the same atoms of each slab alone, for up to three pairs of endings. The values are those of the pair with the highest work of separation less the cost of its two cuts, which is the potential's less what the bare slabs gain in DFT. Band edges are those of the unstrained bulk crystals in HSE06, plus any spin–orbit shift from r²SCAN in VASP, lined up by the atoms' potentials in each slab's middle, and followed to the interface along any field there.", "check_against_measurements": {"summary": "The barriers were compared with published measurements on 249 pairs, whatever face was measured and with a pair's two barriers related by its measured gap, and were 0.45 eV off for electrons and 0.53 for holes (root mean square), with the largest misses on wide gaps. Their differences between two substrates under one metal beat predicting none, though for electrons only narrowly without the gaps of over 5 eV, but those between two metals on one substrate didn't: they were 0.44 eV off against 0.38, though 70% of those measured at 0.2 eV or more had the right sign. The works were compared with those of 62 pairs, mostly from liquid drops on ceramics or glass and then raised by 28% (the median by which the solid metals' calculated surface energies exceed their liquids' measured surface tensions), and were 0.76 J/m² too high on average, most of all on nitrides, SiC and diamond, and their differences were worse than predicting none (1.04 against 0.54 J/m²). The dipole is unchecked. Where two metals' barriers were calculated to differ by 0.65 eV or more, the measured difference was typically a third of that, so a ranking of metals is the calculation's, and may not hold in real contacts. The 25 electron barriers that were calculated at 0.6 eV or less, with 1.5 eV or more for holes, were 0.5 eV too low on average. About a fifth of the library was added after this comparison: most of its magnets, ordered alloys and semimetals, every crystal of over 24 atoms, and those with Pr, Nd or a noble gas. Eleven electron barriers with those metals, seven of them Cr's, were then 0.77 eV off, or 0.43 without Cr on BN, which was 2.2 eV too low. Three more were stopped unfinished.", "properties": {"electron barrier": {"bar": "missed, with an error in a change of substrate of 0.63 eV, against a bar of 0.40 and 1.31 for predicting no change", "least_change_taken_as_resolved": "0.65 eV"}, "hole barrier": {"bar": "missed, with an error in a change of substrate of 0.80 eV, against a bar of 0.40 and 1.71 for predicting no change", "least_change_taken_as_resolved": "0.8 eV"}}, "failed": {"a barrier's change between two metals on one substrate": "an error of 0.44 eV, against a bar of 0.40 and 0.38 for predicting no change", "work of separation": "an error in a change of 1.04 J/m², against a bar of 0.45 and 0.54 for predicting no change"}}, "known_limit": "Against measurements of liquid metals on crystals with a gap, this method's works of separation did worse than predicting no change. They are those of ideal, clean faces, and can be many times the measured ones, above all on diamond, SiC and nitrides.", "warnings": ["Only those faces of YInO₃ that have small cells were tried, so it may have one of lower energy.", "Nothing tests how far the two crystals would react in time, or whether this interface could be grown. Other faces, endings or oxygen contents can give very different values."], "caution": "Some of these results are doubtful; see the notes after them.", "substrate": {"formula": "YInO3", "space_group": "P6_3cm", "lattice_lengths_A": [6.275, 6.275, 12.263], "face": "(11-20)", "cells_in_the_ending": 1, "outer_planes_before_relaxing": "In₃O₅, O at 0.4 Å, Y₆O₆ at 1.2 Å, In₃O₅ at 2.2 Å", "on_the_relaxed_bare_face": "each element's outermost atom lies at a depth of 0.0 Å for O, 0.2 Å for In and 1.2 Å for Y", "hse06_gap_eV": 3.57, "r2scan_rvv10_gap_without_spin_orbit_coupling_eV": 2.59, "spin_orbit_coupling_included": true, "bare_ionisation_energy_eV": 6.85, "bare_electron_affinity_eV": 3.27}, "film": {"formula": "Hf", "space_group": "P6_3/mmc", "lattice_lengths_A": [3.183, 3.183, 5.022], "face": "(0001)", "cells_in_the_ending": 1, "outer_planes_before_relaxing": "Hf, Hf at 2.5 Å", "note": "The lattice lengths are the unstrained crystal's, and the bare levels the strained film's.", "bare_work_function_eV": 4.71}, "fit": "16 cells of Hf(0001) on 1 of YInO₃(11-20), with [1-100] along [1-100], in 133.3 Å² and 260 atoms; the film is strained by −1.4% and −3.7% in the plane and +0.9% along its normal", "values": {"electron_barrier_eV": -0.06, "hole_barrier_eV": 3.63, "work_of_separation_J_per_m2": 3.67, "shortest_distance_across_A": 2.01, "interface_dipole_eV": 1.5}, "standard_errors": {"electron_barrier_eV": 0.2, "hole_barrier_eV": 0.2, "interface_dipole_eV": 0.2}, "definitions": {"electron_barrier_eV": "The substrate's conduction edge less the Fermi level.", "hole_barrier_eV": "The Fermi level less the substrate's valence edge.", "work_of_separation_J_per_m2": "The energy to part the interface into two relaxed slabs, with the film still strained.", "shortest_distance_across_A": "The shortest distance between an atom of the substrate and one of the film.", "interface_dipole_eV": "How far joining raises the film's levels against the substrate's, from where a common vacuum level puts them.", "standard_errors": "Rough allowances for tied endings, a field in a slab, charge in r²SCAN's bands or a semimetal's gap on the k-mesh. They aren't statistical, and leave out the method's own error."}, "search": ["the learned potential PET-MAD, with D3's dispersion, relaxed 32 placings, and has a work of separation of 3.75 J/m² for this one", "YInO₃ ends, before relaxing and in one cell of its face, in In₃O₅, O at 0.4 Å, Y₆O₆ at 1.2 Å, In₃O₅ at 2.2 Å", "Hf ends, before relaxing and in one cell of its face, in Hf, Hf at 2.5 Å"], "other_endings": [], "bonding": "shortest distance across 2.01 Å (Hf–O, the film's atom first); contacts within 1.17 times their covalent radii and 0.7 Å of both atoms' shortest: Hf–O 18.0 per nm² at 2.01–2.22 Å, Hf–In 1.5 per nm² at 2.80–2.88 Å", "structure": {"cell_A": [[10.869, 0.0, 0.0], [0.0, 12.263, 0.0], [0.0, 0.0, 43.2]], "symbols": "O O O In In In O O O Y Y Y Y Y Y O O O O O O O O O In In In O O O O O O In In In O O O Y Y Y Y Y Y O O O O O O O O O In In In O O O O O O In In In O O O Y Y Y Y Y Y O O O O O O O O O In In In O O O O O O In In In O O O Y Y Y Y Y Y O O O O O O O O O In In In O O O O O O In In In O O O Y Y Y Y Y Y O O O O O O O O O In In In O O O O O O In In In O O O Y Y Y Y Y Y O O O O O O O O O In In In O O O Hf Hf Hf Hf Hf Hf Hf Hf Hf Hf Hf Hf Hf Hf Hf Hf Hf Hf Hf Hf Hf Hf Hf Hf Hf Hf Hf Hf Hf Hf Hf Hf Hf Hf Hf Hf Hf Hf Hf Hf Hf Hf Hf Hf Hf Hf Hf Hf Hf Hf Hf Hf Hf Hf Hf Hf Hf Hf Hf Hf Hf Hf Hf Hf Hf Hf Hf Hf Hf Hf Hf Hf Hf Hf Hf Hf Hf Hf Hf Hf", "substrate_atoms": 180, "positions_from_the_learned_potential_A": [[0.0, 7.45, 6.54], [7.38, 11.36, 6.69], [3.5, 11.36, 6.69], [0.0, 9.47, 6.8], [7.25, 9.35, 6.8], [3.63, 9.35, 6.8], [7.14, 7.33, 6.72], [3.74, 7.34, 6.72], [0.0, 11.48, 6.84], [5.44, 12.05, 7.85], [5.44, 6.12, 7.77], [1.85, 0.36, 7.8], [9.1, 6.65, 7.81], [9.02, 0.36, 7.8], [1.78, 6.65, 7.81], [5.44, 3.82, 7.75], [5.44, 9.69, 7.85], [1.82, 2.72, 7.72], [9.07, 9.06, 7.85], [9.05, 2.72, 7.72], [1.81, 9.06, 7.85], [0.0, 5.35, 8.52], [3.85, 1.12, 8.67], [7.02, 1.12, 8.67], [3.62, 3.26, 8.62], [7.25, 3.26, 8.62], [0.0, 3.21, 8.62], [3.39, 5.39, 8.8], [7.48, 5.39, 8.8], [0.0, 1.06, 8.94], [5.44, 7.25, 9.66], [2.0, 11.48, 9.75], [8.87, 11.48, 9.75], [5.44, 9.35, 9.91], [1.82, 9.41, 9.9], [9.05, 9.41, 9.9], [1.63, 7.3, 9.93], [9.24, 7.3, 9.93], [5.44, 11.43, 10.04], [0.0, 12.23, 10.87], [0.0, 6.01, 10.86], [7.24, 0.44, 10.86], [3.61, 6.46, 10.86], [3.63, 0.44, 10.86], [7.26, 6.46, 10.86], [0.0, 3.62, 10.8], [0.0, 9.81, 10.88], [7.25, 2.94, 10.81], [3.62, 9.0, 10.88], [3.62, 2.94, 10.81], [7.25, 9.0, 10.88], [5.43, 5.33, 11.72], [9.21, 1.15, 11.81], [1.66, 1.15, 11.81], [9.06, 3.25, 11.9], [1.81, 3.25, 11.9], [5.43, 3.25, 11.9], [8.9, 5.33, 11.99], [1.97, 5.33, 11.99], [5.43, 1.15, 12.08], [0.0, 7.28, 12.77], [7.4, 11.46, 12.86], [3.46, 11.46, 12.86], [0.0, 9.38, 12.95], [7.25, 9.38, 12.95], [3.62, 9.38, 12.95], [7.1, 7.28, 13.03], [3.77, 7.28, 13.03], [0.0, 11.46, 13.13], [5.43, 12.2, 13.99], [5.43, 6.07, 13.99], [1.81, 0.37, 13.99], [9.06, 6.51, 13.99], [9.06, 0.37, 13.99], [1.81, 6.51, 13.99], [5.43, 3.65, 13.99], [5.43, 9.78, 13.99], [1.81, 2.91, 13.99], [9.06, 9.04, 13.99], [9.06, 2.91, 13.99], [1.81, 9.04, 13.99], [0.0, 5.33, 14.86], [3.77, 1.15, 14.95], [7.1, 1.15, 14.95], [3.62, 3.25, 15.04], [7.25, 3.25, 15.04], [0.0, 3.25, 15.04], [3.46, 5.33, 15.13], [7.4, 5.33, 15.13], [0.0, 1.15, 15.21], [5.43, 7.28, 15.91], [1.97, 11.46, 15.99], [8.9, 11.46, 15.99], [5.43, 9.38, 16.08], [1.81, 9.38, 16.08], [9.06, 9.38, 16.08], [1.66, 7.28, 16.17], [9.21, 7.28, 16.17], [5.43, 11.46, 16.27], [0.0, 12.2, 17.13], [0.0, 6.07, 17.13], [7.25, 0.37, 17.13], [3.62, 6.51, 17.13], [3.62, 0.37, 17.13], [7.25, 6.51, 17.13], [0.0, 3.65, 17.13], [0.0, 9.78, 17.13], [7.25, 2.91, 17.13], [3.62, 9.04, 17.13], [3.62, 2.91, 17.13], [7.25, 9.04, 17.13], [5.43, 5.33, 17.99], [9.21, 1.15, 18.09], [1.66, 1.15, 18.09], [9.06, 3.25, 18.18], [1.81, 3.25, 18.18], [5.43, 3.25, 18.18], [8.9, 5.33, 18.27], [1.97, 5.33, 18.27], [5.43, 1.15, 18.35], [0.0, 7.28, 19.05], [7.4, 11.46, 19.13], [3.46, 11.46, 19.13], [0.0, 9.38, 19.22], [7.25, 9.38, 19.22], [3.62, 9.38, 19.22], [7.07, 7.29, 19.31], [3.78, 7.29, 19.34], [10.86, 11.45, 19.43], [5.42, 12.19, 20.19], [5.43, 6.02, 20.19], [1.8, 0.42, 20.2], [9.03, 6.49, 20.18], [9.05, 0.45, 20.23], [1.81, 6.5, 20.2], [5.41, 3.64, 20.26], [5.44, 9.69, 20.37], [1.76, 2.97, 20.27], [9.06, 9.0, 20.3], [8.99, 2.92, 20.3], [1.81, 9.06, 20.31], [10.82, 5.4, 21.13], [3.79, 1.19, 21.17], [7.07, 1.04, 21.33], [3.58, 3.3, 21.31], [7.18, 3.2, 21.54], [10.79, 3.26, 21.43], [3.49, 5.41, 21.48], [7.38, 5.37, 21.28], [0.02, 1.08, 21.44], [5.47, 7.25, 22.42], [2.04, 11.54, 22.31], [9.03, 11.5, 22.27], [5.43, 9.35, 22.51], [1.82, 9.42, 22.38], [9.14, 9.35, 22.35], [1.66, 7.24, 22.44], [9.11, 7.2, 22.58], [5.27, 11.41, 22.51], [0.06, 12.05, 23.22], [0.01, 6.12, 23.21], [7.17, 12.19, 23.24], [3.56, 6.6, 23.35], [3.7, 0.54, 23.25], [7.23, 6.23, 23.25], [2.01, 4.8, 25.28], [0.03, 9.74, 23.38], [5.66, 1.33, 24.17], [3.55, 9.0, 23.56], [3.32, 2.84, 23.37], [7.37, 9.58, 23.48], [7.34, 7.46, 25.24], [10.08, 12.19, 25.38], [1.92, 11.01, 25.3], [8.98, 3.19, 24.07], [1.16, 2.82, 23.98], [5.42, 3.61, 24.02], [10.18, 6.28, 25.37], [1.94, 7.49, 25.27], [7.1, 11.33, 25.43], [0.18, 1.56, 36.66], [1.12, 0.03, 34.2], [0.17, 1.57, 31.62], [1.06, 0.02, 29.0], [0.13, 1.57, 26.47], [0.18, 4.63, 36.66], [1.12, 3.1, 34.2], [0.17, 4.63, 31.62], [1.16, 3.09, 28.96], [0.19, 4.61, 26.46], [2.9, 3.1, 36.66], [3.84, 1.56, 34.2], [2.88, 3.1, 31.62], [3.86, 1.58, 29.02], [2.97, 3.12, 26.38], [5.62, 1.56, 36.66], [6.56, 0.03, 34.2], [5.6, 1.57, 31.62], [6.54, 0.05, 29.12], [5.63, 1.48, 26.16], [0.18, 7.69, 36.66], [1.12, 6.16, 34.2], [0.17, 7.7, 31.62], [1.08, 6.17, 28.99], [0.26, 7.74, 26.53], [2.9, 6.16, 36.66], [3.84, 4.63, 34.2], [2.88, 6.17, 31.62], [3.8, 4.65, 29.07], [2.91, 6.19, 26.62], [5.62, 4.63, 36.66], [6.56, 3.1, 34.2], [5.6, 4.63, 31.62], [6.53, 3.07, 29.16], [5.61, 4.6, 26.71], [8.33, 3.1, 36.66], [9.27, 1.56, 34.2], [8.32, 3.1, 31.62], [9.32, 1.57, 29.13], [8.26, 3.07, 26.79], [0.18, 10.76, 36.66], [1.12, 9.23, 34.2], [0.17, 10.77, 31.62], [1.17, 9.23, 28.98], [0.18, 10.69, 26.48], [2.9, 9.23, 36.66], [3.84, 7.7, 34.2], [2.88, 9.23, 31.62], [3.87, 7.76, 29.0], [2.99, 9.24, 25.64], [5.62, 7.69, 36.66], [6.56, 6.16, 34.2], [5.6, 7.7, 31.62], [6.56, 6.16, 29.06], [5.63, 7.69, 26.54], [8.33, 6.16, 36.66], [9.27, 4.63, 34.2], [8.32, 6.17, 31.62], [9.29, 4.67, 29.06], [8.38, 6.19, 26.57], [2.9, 0.03, 36.66], [3.84, 10.76, 34.2], [2.88, 0.04, 31.62], [3.79, 10.74, 29.12], [2.89, 12.25, 26.67], [5.62, 10.76, 36.66], [6.56, 9.23, 34.2], [5.6, 10.77, 31.62], [6.64, 9.22, 28.95], [5.51, 10.74, 26.75], [8.33, 9.23, 36.66], [9.27, 7.7, 34.2], [8.32, 9.23, 31.62], [9.3, 7.73, 29.01], [7.93, 9.38, 25.57], [8.33, 0.03, 36.66], [9.27, 10.76, 34.2], [8.32, 0.04, 31.62], [9.3, 10.71, 29.0], [8.39, 0.07, 26.72]], "relaxed_positions_A": [[0.0, 7.45, 6.54], [7.38, 11.36, 6.69], [3.5, 11.36, 6.69], [0.0, 9.47, 6.8], [7.25, 9.35, 6.8], [3.63, 9.35, 6.8], [7.14, 7.33, 6.72], [3.74, 7.34, 6.72], [0.0, 11.48, 6.84], [5.44, 12.05, 7.85], [5.44, 6.12, 7.77], [1.85, 0.36, 7.8], [9.1, 6.65, 7.81], [9.02, 0.36, 7.8], [1.78, 6.65, 7.81], [5.44, 3.82, 7.75], [5.44, 9.69, 7.85], [1.82, 2.72, 7.72], [9.07, 9.06, 7.85], [9.05, 2.72, 7.72], [1.81, 9.06, 7.85], [0.0, 5.35, 8.52], [3.85, 1.12, 8.67], [7.02, 1.12, 8.67], [3.62, 3.26, 8.62], [7.25, 3.26, 8.62], [0.0, 3.21, 8.62], [3.39, 5.39, 8.8], [7.48, 5.39, 8.8], [0.0, 1.06, 8.94], [5.44, 7.25, 9.66], [2.0, 11.48, 9.75], [8.87, 11.48, 9.75], [5.44, 9.35, 9.91], [1.82, 9.41, 9.9], [9.05, 9.41, 9.9], [1.63, 7.3, 9.93], [9.24, 7.3, 9.93], [5.44, 11.43, 10.04], [0.0, 12.23, 10.87], [0.0, 6.01, 10.86], [7.24, 0.44, 10.86], [3.61, 6.46, 10.86], [3.63, 0.44, 10.86], [7.26, 6.46, 10.86], [0.0, 3.62, 10.8], [0.0, 9.81, 10.88], [7.25, 2.94, 10.81], [3.62, 9.0, 10.88], [3.62, 2.94, 10.81], [7.25, 9.0, 10.88], [5.43, 5.33, 11.72], [9.21, 1.15, 11.81], [1.66, 1.15, 11.81], [9.06, 3.25, 11.9], [1.81, 3.25, 11.9], [5.43, 3.25, 11.9], [8.9, 5.33, 11.99], [1.97, 5.33, 11.99], [5.43, 1.15, 12.08], [0.0, 7.28, 12.77], [7.4, 11.46, 12.86], [3.46, 11.46, 12.86], [0.0, 9.38, 12.95], [7.25, 9.38, 12.95], [3.62, 9.38, 12.95], [7.1, 7.28, 13.03], [3.77, 7.28, 13.03], [0.0, 11.46, 13.13], [5.43, 12.2, 13.99], [5.43, 6.07, 13.99], [1.81, 0.37, 13.99], [9.06, 6.51, 13.99], [9.06, 0.37, 13.99], [1.81, 6.51, 13.99], [5.43, 3.65, 13.99], [5.43, 9.78, 13.99], [1.81, 2.91, 13.99], [9.06, 9.04, 13.99], [9.06, 2.91, 13.99], [1.81, 9.04, 13.99], [0.0, 5.33, 14.86], [3.77, 1.15, 14.95], [7.1, 1.15, 14.95], [3.62, 3.25, 15.04], [7.25, 3.25, 15.04], [0.0, 3.25, 15.04], [3.46, 5.33, 15.13], [7.4, 5.33, 15.13], [0.0, 1.15, 15.21], [5.43, 7.28, 15.91], [1.97, 11.46, 15.99], [8.9, 11.46, 15.99], [5.43, 9.38, 16.08], [1.81, 9.38, 16.08], [9.06, 9.38, 16.08], [1.66, 7.28, 16.17], [9.21, 7.28, 16.17], [5.43, 11.46, 16.27], [0.0, 12.2, 17.13], [0.0, 6.07, 17.13], [7.25, 0.37, 17.13], [3.62, 6.51, 17.13], [3.62, 0.37, 17.13], [7.25, 6.51, 17.13], [0.0, 3.65, 17.13], [0.0, 9.78, 17.13], [7.25, 2.91, 17.13], [3.62, 9.04, 17.13], [3.62, 2.91, 17.13], [7.25, 9.04, 17.13], [5.43, 5.33, 17.99], [9.21, 1.15, 18.09], [1.66, 1.15, 18.09], [9.06, 3.25, 18.18], [1.81, 3.25, 18.18], [5.43, 3.25, 18.18], [8.9, 5.33, 18.27], [1.97, 5.33, 18.27], [5.43, 1.15, 18.35], [0.0, 7.28, 19.05], [7.4, 11.46, 19.13], [3.46, 11.46, 19.13], [0.0, 9.38, 19.22], [7.25, 9.38, 19.22], [3.62, 9.38, 19.22], [7.06, 7.3, 19.28], [3.76, 7.28, 19.31], [10.87, 11.45, 19.4], [5.42, 12.17, 20.22], [5.42, 6.03, 20.22], [1.81, 0.42, 20.23], [9.02, 6.49, 20.2], [9.05, 0.45, 20.25], [1.8, 6.5, 20.21], [5.41, 3.64, 20.26], [5.44, 9.69, 20.38], [1.75, 2.95, 20.27], [9.06, 8.98, 20.29], [8.99, 2.9, 20.28], [1.82, 9.03, 20.3], [10.82, 5.39, 21.09], [3.8, 1.16, 21.17], [7.06, 1.05, 21.3], [3.58, 3.28, 21.33], [7.19, 3.22, 21.56], [10.78, 3.26, 21.46], [3.45, 5.39, 21.46], [7.36, 5.4, 21.24], [0.01, 1.08, 21.44], [5.43, 7.21, 22.42], [2.03, 11.53, 22.3], [9.0, 11.5, 22.26], [5.43, 9.32, 22.56], [1.82, 9.4, 22.38], [9.14, 9.34, 22.35], [1.64, 7.22, 22.43], [9.09, 7.17, 22.55], [5.29, 11.4, 22.51], [0.06, 12.03, 23.24], [-0.03, 6.1, 23.2], [7.16, 12.23, 23.25], [3.51, 6.55, 23.38], [3.7, 0.49, 23.29], [7.21, 6.21, 23.27], [2.06, 4.86, 25.26], [0.03, 9.73, 23.36], [5.62, 1.29, 24.25], [3.53, 8.98, 23.56], [3.32, 2.79, 23.38], [7.38, 9.5, 23.46], [7.37, 7.44, 25.22], [10.14, 12.23, 25.38], [1.94, 11.05, 25.28], [8.98, 3.25, 24.02], [1.2, 2.78, 24.01], [5.46, 3.58, 24.04], [10.23, 6.28, 25.36], [1.97, 7.53, 25.25], [7.25, 11.25, 25.36], [0.21, 1.6, 36.63], [1.15, 0.07, 34.18], [0.19, 1.61, 31.6], [1.09, 0.06, 29.02], [0.13, 1.6, 26.48], [0.21, 4.67, 36.63], [1.15, 3.14, 34.18], [0.19, 4.67, 31.6], [1.19, 3.12, 28.96], [0.21, 4.66, 26.47], [2.92, 3.14, 36.63], [3.86, 1.6, 34.18], [2.91, 3.14, 31.6], [3.86, 1.65, 29.0], [2.98, 3.21, 26.39], [5.64, 1.6, 36.63], [6.58, 0.07, 34.18], [5.62, 1.61, 31.6], [6.53, 0.1, 29.06], [5.58, 1.54, 26.25], [0.21, 7.73, 36.63], [1.15, 6.2, 34.18], [0.19, 7.74, 31.6], [1.1, 6.21, 29.0], [0.27, 7.78, 26.51], [2.92, 6.2, 36.63], [3.86, 4.67, 34.18], [2.91, 6.21, 31.6], [3.8, 4.68, 29.05], [2.93, 6.24, 26.62], [5.64, 4.67, 36.63], [6.58, 3.14, 34.18], [5.62, 4.67, 31.6], [6.56, 3.12, 29.11], [5.61, 4.65, 26.71], [8.36, 3.14, 36.63], [9.3, 1.6, 34.18], [8.34, 3.14, 31.6], [9.34, 1.63, 29.09], [8.25, 3.15, 26.72], [0.21, 10.8, 36.63], [1.15, 9.27, 34.18], [0.19, 10.81, 31.6], [1.2, 9.26, 29.0], [0.21, 10.74, 26.51], [2.92, 9.27, 36.63], [3.86, 7.74, 34.18], [2.91, 9.27, 31.6], [3.89, 7.8, 29.0], [2.98, 9.29, 25.63], [5.64, 7.73, 36.63], [6.58, 6.2, 34.18], [5.62, 7.74, 31.6], [6.58, 6.21, 29.04], [5.68, 7.74, 26.56], [8.36, 6.2, 36.63], [9.3, 4.67, 34.18], [8.34, 6.21, 31.6], [9.32, 4.68, 29.03], [8.41, 6.2, 26.56], [2.92, 0.07, 36.63], [3.86, 10.8, 34.18], [2.91, 0.08, 31.6], [3.82, 10.79, 29.04], [2.87, 12.33, 26.64], [5.64, 10.8, 36.63], [6.58, 9.27, 34.18], [5.62, 10.81, 31.6], [6.64, 9.26, 29.01], [5.61, 10.78, 26.67], [8.36, 9.27, 36.63], [9.3, 7.74, 34.18], [8.34, 9.27, 31.6], [9.3, 7.78, 28.96], [8.03, 9.34, 25.52], [8.36, 0.07, 36.63], [9.3, 10.8, 34.18], [8.34, 0.08, 31.6], [9.3, 10.77, 29.0], [8.38, 0.11, 26.67]], "largest_force_eV_per_A": 0.044}, "notes_on_the_results": {"warnings": ["The Fermi level has reached r²SCAN's own conduction band, whose carriers hold it back, so the barriers are less sure. The edges are read just behind the relaxed atoms.", "A negative barrier's size isn't reliable, since the edges were corrected after the charge had settled, and the k-mesh misses the band's extremum. It means that there is little or no barrier, and that the other is about the gap.", "The joined cell has rearranged, moving an atom of O in YInO₃ by 3.0 Å, and another search could end elsewhere.", "The crystals have begun to react or mix, and the values include that. These atoms have lost at least half of their shortest bonds to their own crystal, and are bonded to the other: 5 O of YInO₃ (from In to Hf), 3 O of YInO₃ (from Y to Hf) and 3 In of YInO₃ (from O to Hf)."]}, "run_times": ["structure search with the learned potential PET-MAD and D3 (260 atoms): 1,072 s on 16 vCPUs (AMD EPYC).", "r²SCAN+rVV10 potentials and edges of a bulk crystal in our DFT code (30 atoms): 14 s on 16 vCPUs (Intel Xeon).", "HSE06 band edges of a bulk crystal in our DFT code (30 atoms): 16 s on 60 vCPUs (AMD EPYC).", "r²SCAN+rVV10 relaxation of a slab in our DFT code, 3 runs (80 to 260 atoms): 175 to 2,009 s each on 16 vCPUs (AMD EPYC, Intel Xeon).", "r²SCAN+rVV10 single point of a slab in our DFT code (260 atoms): 498 s on 60 vCPUs (Intel Xeon).", "r²SCAN+rVV10 single point of a slab in our DFT code, 2 runs (80 to 180 atoms): 176 to 268 s each on 16 vCPUs (Intel Xeon)."]}